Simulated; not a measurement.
{"property": "nucleation of a metal on a surface: a small cluster, flat against heaped", "metal": "Ir", "atoms": 6, "substrate": "bare α-Al₂O₃(0001)", "series": ["Ir clusters on bare α-Al₂O₃(0001), by the number of atoms", "Clusters of 6 atoms on bare α-Al₂O₃(0001), by the metal", "Clusters of 6 Ir atoms, by the substrate"], "slab": "The slab was cut from the bulk crystal, with 4 Al–O₃–Al layers, of which the lowest is held. Its back is bare and relaxed. Its cell has 140 atoms.", "method": "Plane-wave PAW DFT, with a dipole correction, a 2×2 k-mesh and 0.03 eV of Gaussian smearing, from which the energies are extrapolated to none. r²SCAN+rVV10 (cutoff 570 eV) chose the structures. PBEsol (510 eV) and rev-vdW-DF2 (510 eV) relaxed those again wherever they give a value, with no wider search. All are on r²SCAN+rVV10's lattice. HSE06+D3(BJ) (510 eV) gives single points on r²SCAN+rVV10's structures. In the DFT code each final energy had a search for lower electronic states with collinear spins, which doesn't try every magnetic order. There is no spin–orbit, zero-point or thermal term, and no vibrations were calculated. The free atom is in each method's lowest state, which needn't be the real atom's.", "search": "The learned potentials PET-MAD-S v1.6.0 and PET-OMat-S v1.0.0 (with D3) and a third one relaxed 550 random, grown and altered starts, and any that split or came within 4.3 Å of its periodic image was dropped. r²SCAN+rVV10 at 450 eV on a 1×1 k-mesh shifted off Γ began to relax 22 of their low structures, and went on with 8, of which 2 had the full settings. A potential also chose some of the relaxations' steps, but every structure here ends on DFT's own forces (at most 0.06 eV/Å, or 0.08 in the other relaxed methods).", "definitions": "A cluster is heaped if an atom sits on top of others, or stands over 1.2 Å above one and clearly further from the slab, so an upright one counts. Any other is called flat, and can be tilted, puckered or even three-dimensional. Either may be a saddle. One under which a bond of the slab has parted counts apart, as reacted. Reactions, alloying and defects weren't searched for. But for their difference, the energies are of the lower of flat and heaped, and a positive binding is a gain.", "known_errors": "This method missed our own marks against measurements. In r²SCAN+rVV10, dimers' binding on metals had a median error of 47% (0.09 eV; always guessing the measured median gives 34%), too strong in 6 of 14, with the right sign in 10 of 11 changes over 0.1 eV. Lone atoms' binding, nearly all on metals, had a median error of 26% (0.53 eV; always guessing the measured median gives 15%), too strong in 21 of 26, with the right sign in 48 of 62 changes over 0.1 eV. Whether the flat cluster of six is the lower gave the observed wetting in 50 of 59 pairs, and wrongly said 'wets' in 9 and 'does not wet' in 0, while guessing that metals alone are wetted gets 50. No nitride, silica or passivated face was among these. A search of twice the effort from another seed, on 25 random pairs of this sort, ended over 0.1 eV lower for 8 of 129 structures and as much higher for 1 (by at most 1.2 eV, or 11% of that one's binding against free atoms). It found 6 forms that the first hadn't, and missed 3. With a denser mesh (and a metal one layer thicker) or a wider sheet, the binding per atom of 12 clusters of four against free atoms moved by at most 0.09 eV (2%). Heaped less flat moved by at most 0.11 eV (10% of its mean size), but for one case whose new search missed the lowest heap, by 2.0 eV.", "doubts": ["Some of these results are doubtful; see the notes after them."], "note": "Its flat form's atoms differ in height by 1.4 Å, so that form isn't a level layer.", "energies_eV": {"heaped less flat, for the whole cluster (positive if flat is lower)": {"r²SCAN+rVV10": -0.12, "PBEsol": -0.08, "rev-vdW-DF2": -0.13, "HSE06+D3(BJ)": 0.03}, "binding per atom, against lone adatoms": {"r²SCAN+rVV10": 2.76, "PBEsol": 3.12, "rev-vdW-DF2": 2.86, "HSE06+D3(BJ)": 2.5}, "binding of the last atom, against a lone adatom": {"r²SCAN+rVV10": 3.68, "PBEsol": 4.15, "rev-vdW-DF2": 3.93}, "energy per atom over the bulk metal": {"r²SCAN+rVV10": 2.61, "PBEsol": 2.73, "rev-vdW-DF2": 2.5}, "binding per atom, against free atoms": {"r²SCAN+rVV10": 4.97, "PBEsol": 5.64, "rev-vdW-DF2": 5.21, "HSE06+D3(BJ)": 4.54}, "binding against two clusters, of 4 and 2 atoms": {"r²SCAN+rVV10": 3.82, "PBEsol": 4.1, "rev-vdW-DF2": 3.91, "HSE06+D3(BJ)": 3.74}, "binding against two clusters, of 3 and 3 atoms": {"r²SCAN+rVV10": 4.29, "PBEsol": 4.8, "rev-vdW-DF2": 4.44}}, "agreement_on_the_sign": {"heaped less flat, for the whole cluster (positive if flat is lower)": "too close to tell, as a value is within 0.05 eV of zero", "binding per atom, against lone adatoms": "all 4 methods agree"}, "structures_in_r²SCAN+rVV10": {"surface_cell_ang": [[12.58, 0.0], [-6.29, 10.89]], "flat": {"shape": "three-dimensional", "raised_atoms": 0, "distances_between_neighbours_ang": [2.36, 2.37, 2.45, 2.46, 2.47, 2.52, 2.52, 2.57, 2.57], "each_atom's_nearest_in_the_slab_ang": ["O 3.18, O 3.36, Al 3.36, O 3.43, Al 3.47", "Al 2.48", "O 2.08, O 2.18", "Al 2.44", "Al 2.47", "O 2.09, O 2.21"], "heights_over_the_clean_slab's_highest_atom_but_H_ang": [2.65, 2.92, 1.48, 2.82, 2.89, 1.52], "largest_move_of_a_slab_atom_but_H_ang": 0.52, "bader_charge_e": -0.65, "atoms'_Hirshfeld_moments_muB": [0.6, 0.9, 0.6, 0.3, 0.6, 0.8], "moment_of_the_cell_muB": 4.0, "highest_filled_and_lowest_empty_level_on_the_mesh_from_the_vacuum_eV": [-4.55, -3.9], "binding_within_the_cluster_lifted_off_and_frozen_eV": 21.49, "binding_of_that_frozen_cluster_to_the_slab_eV": 8.19, "distance_to_its_periodic_image_ang": 8.2, "atoms_from_its_middle_ang": ["Ir -0.19 -0.59 0.27", "Ir -2.54 -0.54 0.54", "Ir -1.54 1.18 -0.90", "Ir 0.52 1.75 0.44", "Ir 1.74 -1.92 0.51", "Ir 2.02 0.12 -0.86"], "nearest_slab_atoms_ang": ["O -0.43 1.19 -2.65", "O 1.50 -0.89 -2.62", "O -2.93 0.66 -2.51", "O 2.34 1.54 -2.52", "Al 0.83 2.27 -1.92", "Al 1.71 -2.56 -1.87", "Al -2.72 -1.05 -1.89", "O -2.07 3.09 -2.51", "O 3.98 -0.43 -2.50", "Al -1.84 1.65 -3.85", "Al 2.62 0.08 -3.83", "O -1.21 -1.51 -2.60", "Al -0.08 -0.45 -3.47"]}, "heaped": {"shape": "three-dimensional", "raised_atoms": 1, "distances_between_neighbours_ang": [2.36, 2.37, 2.42, 2.42, 2.42, 2.42, 2.53, 2.56, 3.16], "each_atom's_nearest_in_the_slab_ang": ["O 2.19, O 2.21, O 2.25", "O 3.21", "Al 2.47", "O 2.08, O 2.24", "Al 2.50", "Al 2.46"], "heights_over_the_clean_slab's_highest_atom_but_H_ang": [1.48, 2.77, 2.84, 1.54, 2.93, 2.74], "largest_move_of_a_slab_atom_but_H_ang": 0.49, "bader_charge_e": -0.63, "atoms'_Hirshfeld_moments_muB": [0.9, 0.5, 0.5, 0.8, 1.0, 0.2], "moment_of_the_cell_muB": 4.0, "highest_filled_and_lowest_empty_level_on_the_mesh_from_the_vacuum_eV": [-4.68, -4.07], "binding_within_the_cluster_lifted_off_and_frozen_eV": 21.57, "binding_of_that_frozen_cluster_to_the_slab_eV": 8.23, "distance_to_its_periodic_image_ang": 7.7, "atoms_from_its_middle_ang": ["Ir 2.32 0.25 -0.90", "Ir -0.40 -0.72 0.39", "Ir 1.77 -1.67 0.45", "Ir -1.60 1.14 -0.84", "Ir -2.74 -0.47 0.55", "Ir 0.64 1.46 0.36"], "nearest_slab_atoms_ang": ["O -0.53 1.26 -2.62", "O 2.28 1.65 -2.58", "O 1.38 -0.76 -2.63", "O -3.04 0.76 -2.51", "O 3.86 -0.33 -2.43", "Al 0.76 2.31 -1.95", "Al 1.59 -2.41 -1.89", "Al -2.85 -0.95 -1.91", "O -2.17 3.18 -2.50", "Al 2.49 0.19 -3.87", "Al -1.95 1.75 -3.83", "O -1.33 -1.42 -2.61", "Al 5.24 0.71 -2.35", "Al -0.19 -0.36 -3.46"]}}, "states_in_HSE06+D3(BJ)": {"flat": {"moment_of_the_cell_muB": 4.0, "highest_filled_and_lowest_empty_level_on_the_mesh_from_the_vacuum_eV": [-4.85, -3.47]}, "heaped": {"moment_of_the_cell_muB": 4.0, "highest_filled_and_lowest_empty_level_on_the_mesh_from_the_vacuum_eV": [-4.97, -3.68]}, "clean slab": {"band_edges_from_the_vacuum_on_a_3x3_mesh_through_Gamma_eV": [-7.36, -1.19]}, "D3's_part_of_heaped_less_flat_which_can_jump_with_coordination_eV": 0.01}, "lone_adatom": {"binding_against_the_free_atom_eV": {"r²SCAN+rVV10": 2.21, "PBEsol": 2.52, "rev-vdW-DF2": 2.34, "HSE06+D3(BJ)": 2.04}, "in_r²SCAN+rVV10": {"each_atom's_nearest_in_the_slab_ang": ["O 1.99"], "heights_over_the_clean_slab's_highest_atom_but_H_ang": [1.67], "largest_move_of_a_slab_atom_but_H_ang": 0.46, "bader_charge_e": -0.22, "atoms'_Hirshfeld_moments_muB": [0.9], "moment_of_the_cell_muB": 1.0, "highest_filled_and_lowest_empty_level_on_the_mesh_from_the_vacuum_eV": [-4.8, -3.17]}}, "free_atom's_unpaired_electrons": {"r²SCAN+rVV10": 3.0, "PBEsol": 3.0, "rev-vdW-DF2": 3.0, "HSE06+D3(BJ)": 3.0}, "bulk_metal_cohesive_energy_eV": {"r²SCAN+rVV10": 7.58, "PBEsol": 8.38, "rev-vdW-DF2": 7.71}, "clean_slab_in_r²SCAN+rVV10": {"band_edges_from_the_vacuum_on_a_3x3_mesh_through_Gamma_eV": [-6.64, -1.28]}, "other_runs": "Those of the lone adatom, the clean slab and the other references are in this pair's record of two atoms, and each smaller cluster's in its own.", "notes_on_the_results": {"doubts": ["The program questioned the state or energy of the flat cluster of 5 in r²SCAN+rVV10 (unconfirmed_state) and the heaped cluster in HSE06+D3(BJ) (unconfirmed_state)."]}, "run_times": ["relaxations with a learned potential, and not DFT, 5 runs (146 atoms): 2 to 32 s each on one shared H100.", "search for a cluster's structures on the learned potential PET-MAD-S v1.6.0 (146 atoms): 927 s on 8 vCPUs (Intel Xeon).", "search for a cluster's structures on the learned potential PET-OMat-S v1.0.0 (146 atoms): 1,440 s on 8 vCPUs (AMD EPYC).", "r²SCAN+rVV10 points of a first look at a cluster, in the DFT code, 10 runs (146 atoms): 185 to 394 s each on 8 vCPUs (AMD EPYC, Intel Xeon).", "r²SCAN+rVV10 points of a first look at a cluster (first steps chosen on PET-OMat-S v1.0.0, corrected to them), in the DFT code, 9 runs (146 atoms): 170 to 540 s each on 8 vCPUs (AMD EPYC, Intel Xeon).", "r²SCAN+rVV10 points of a first look at a cluster (first steps chosen on PET-MAD-S v1.6.0, corrected to them), in the DFT code, 3 runs (146 atoms): 350 to 434 s each on 8 vCPUs (AMD EPYC, Intel Xeon).", "r²SCAN+rVV10 points that relax a cluster, in the DFT code (146 atoms): 154 s on 8 vCPUs (AMD EPYC).", "r²SCAN+rVV10 points that relax a cluster (first steps chosen on PET-MAD-S v1.6.0, corrected to them), in the DFT code (146 atoms): 164 s on 8 vCPUs (AMD EPYC).", "r²SCAN+rVV10 points that relax a cluster (first steps chosen on PET-OMat-S v1.0.0, corrected to them), in the DFT code, 6 runs (146 atoms): 125 to 415 s each on 8 vCPUs (AMD EPYC).", "r²SCAN+rVV10 points that relax a cluster, with the search for lower states, in the DFT code (146 atoms): 1,506 s on 16 vCPUs (Intel Xeon).", "r²SCAN+rVV10 points that relax a cluster, with the search for lower states (first steps chosen on PET-OMat-S v1.0.0, corrected to them), in the DFT code (146 atoms): 1,532 s on 16 vCPUs (AMD EPYC).", "PBEsol points that relax a cluster, with the search for lower states, in the DFT code (146 atoms): 746 s on 16 vCPUs (Intel Xeon).", "rev-vdW-DF2 points that relax a cluster, with the search for lower states, in the DFT code (146 atoms): 953 s on 16 vCPUs (AMD EPYC).", "HSE06+D3(BJ) single point of a cluster on its slab, with the search for lower states, in the DFT code, 2 runs (146 atoms): 163 to 201 s each on one H200.", "r²SCAN+rVV10 single points of a cluster lifted off its slab, with the search for lower states, in the DFT code, 2 runs (6 atoms): 506 to 1,317 s each on 8 vCPUs (AMD EPYC, Intel Xeon).", "PBEsol points that relax a cluster, with the search for lower states (first steps chosen on PET-OMat-S v1.0.0, corrected to them), in the DFT code (146 atoms): 438 s on 16 vCPUs (Intel Xeon).", "rev-vdW-DF2 points that relax a cluster, with the search for lower states (first steps chosen on PET-OMat-S v1.0.0, corrected to them), in the DFT code (146 atoms): 465 s on 16 vCPUs (AMD EPYC)."]}